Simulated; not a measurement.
{"material": "P-3m1 ZrTe₂(0001) on R-3m RbTmO₂(0001)", "family": "metals on semiconductors and insulators", "design": {"substrate": "RbTmO2", "film": "ZrTe2", "fit": 1}, "method": "One abrupt interface between two stoichiometric slabs in vacuum, at 0 K, with the film strained to the substrate. Indices are on the axes of each space group's standard setting. Each crystal was relaxed beforehand in r²SCAN+rVV10 in VASP. The learned potential PET-MAD ranked its faces and endings, and with D3 chose the arrangement, and but for magnetic metals and some other magnets set the film's thinning and inner displacements and each slab's far face, which DFT holds as they are. r²SCAN+rVV10 in our DFT code (PAW, 480 eV, dipole correction) relaxed up to 6 Å on each side of the interface, and the same atoms of each slab alone, for up to three pairs of endings. The values are those of the pair with the highest work of separation less the cost of its two cuts, which is the potential's less what the bare slabs gain in DFT. Band edges are those of the unstrained bulk crystals in HSE06, plus any spin–orbit shift from r²SCAN in VASP, lined up by the atoms' potentials in each slab's middle, and followed to the interface along any field there.", "check_against_measurements": {"summary": "The barriers were compared with published measurements on 249 pairs, whatever face was measured and with a pair's two barriers related by its measured gap, and were 0.45 eV off for electrons and 0.53 for holes (root mean square), with the largest misses on wide gaps. Their differences between two substrates under one metal beat predicting none, though for electrons only narrowly without the gaps of over 5 eV, but those between two metals on one substrate didn't: they were 0.44 eV off against 0.38, though 70% of those measured at 0.2 eV or more had the right sign. The works were compared with those of 62 pairs, mostly from liquid drops on ceramics or glass and then raised by 28% (the median by which the solid metals' calculated surface energies exceed their liquids' measured surface tensions), and were 0.76 J/m² too high on average, most of all on nitrides, SiC and diamond, and their differences were worse than predicting none (1.04 against 0.54 J/m²). The dipole is unchecked. Where two metals' barriers were calculated to differ by 0.65 eV or more, the measured difference was typically a third of that, so a ranking of metals is the calculation's, and may not hold in real contacts. The 25 electron barriers that were calculated at 0.6 eV or less, with 1.5 eV or more for holes, were 0.5 eV too low on average. About a fifth of the library was added after this comparison: most of its magnets, ordered alloys and semimetals, every crystal of over 24 atoms, and those with Pr, Nd or a noble gas. Eleven electron barriers with those metals, seven of them Cr's, were then 0.77 eV off, or 0.43 without Cr on BN, which was 2.2 eV too low. Three more were stopped unfinished.", "properties": {"electron barrier": {"bar": "missed, with an error in a change of substrate of 0.63 eV, against a bar of 0.40 and 1.31 for predicting no change", "least_change_taken_as_resolved": "0.65 eV"}, "hole barrier": {"bar": "missed, with an error in a change of substrate of 0.80 eV, against a bar of 0.40 and 1.71 for predicting no change", "least_change_taken_as_resolved": "0.8 eV"}}, "failed": {"a barrier's change between two metals on one substrate": "an error of 0.44 eV, against a bar of 0.40 and 0.38 for predicting no change", "work of separation": "an error in a change of 1.04 J/m², against a bar of 0.45 and 0.54 for predicting no change"}}, "known_limit": "Against measurements of liquid metals on crystals with a gap, this method's works of separation did worse than predicting no change. They are those of ideal, clean faces, and can be many times the measured ones, above all on diamond, SiC and nitrides. Where our DFT code holds a lanthanide's 4f shell in the core, it uses pslibrary's PAW files with an added f projector. That projector was set by agreement with VASP, so a repeat in VASP isn't wholly independent.", "warnings": ["The 4f electrons of Tm are held in the core, as for a trivalent atom, by pslibrary's PAW files with an added f projector that was set by agreement with VASP.", "Nothing tests how far the two crystals would react in time, or whether this interface could be grown. Other faces, endings or oxygen contents can give very different values."], "caution": "Some of these results are doubtful; see the notes after them.", "substrate": {"formula": "RbTmO2", "space_group": "R-3m", "lattice_lengths_A": [3.403, 3.403, 19.381], "face": "(0001)", "cells_in_the_ending": 2, "outer_planes_before_relaxing": "Rb, O₂ at 2.1 Å", "on_the_relaxed_bare_face": "each element's outermost atom lies at a depth of 0.0 Å for Rb, 1.8 Å for O and 2.9 Å for Tm", "hse06_gap_eV": 5.12, "r2scan_rvv10_gap_without_spin_orbit_coupling_eV": 4.12, "spin_orbit_coupling_included": true, "bare_ionisation_energy_eV": 2.26, "bare_electron_affinity_eV": -2.85}, "film": {"formula": "ZrTe2", "space_group": "P-3m1", "lattice_lengths_A": [3.989, 3.989, 6.779], "face": "(0001)", "cells_in_the_ending": 1, "outer_planes_before_relaxing": "Te, Zr at 1.8 Å", "on_the_relaxed_bare_face": "each element's outermost atom lies at a depth of 0.0 Å for Te and 1.8 Å for Zr", "note": "The lattice lengths are the unstrained crystal's, and the bare levels the strained film's.", "bare_work_function_eV": 4.98}, "fit": "3 cells of ZrTe₂(0001) on 4 of RbTmO₂(0001), with [01-10] along [1-210], in 40.1 Å² and 66 atoms; the film is strained by −1.5% and −1.5% in the plane and +1.3% along its normal", "values": {"electron_barrier_eV": 4.34, "hole_barrier_eV": 0.77, "work_of_separation_J_per_m2": 0.44, "shortest_distance_across_A": 3.7, "interface_dipole_eV": 3.49}, "standard_errors": {}, "definitions": {"electron_barrier_eV": "The substrate's conduction edge less the Fermi level.", "hole_barrier_eV": "The Fermi level less the substrate's valence edge.", "work_of_separation_J_per_m2": "The energy to part the interface into two relaxed slabs, with the film still strained.", "shortest_distance_across_A": "The shortest distance between an atom of the substrate and one of the film.", "interface_dipole_eV": "How far joining raises the film's levels against the substrate's, from where a common vacuum level puts them."}, "search": ["the learned potential PET-MAD, with D3's dispersion, relaxed 32 placings, and has a work of separation of 0.67 J/m² for this one", "RbTmO₂(0001) is made neutral by a partly filled outer plane, and ends, before relaxing and in 2 cells of its face, in Rb, O₂ at 2.1 Å", "ZrTe₂ ends, before relaxing and in one cell of its face, in Te, Zr at 1.8 Å", "the potential has no spin, and was given Y in place of Tm"], "other_endings": [], "bonding": "shortest distance across 3.70 Å (Te–Rb, the film's atom first); contacts within 1.17 times their covalent radii and 0.7 Å of both atoms' shortest: Te–Rb 15.0 per nm² at 3.70–4.15 Å", "structure": {"cell_A": [[-6.807, 0.0, 0.0], [3.403, -5.895, 0.0], [0.0, 0.0, 46.08]], "symbols": "Rb O O Tm Tm O O Rb Rb O O Tm Tm O O Rb Rb O O Tm Tm O O Rb Rb O O Tm Tm O O Rb Rb O O Tm Tm O O Rb Rb O O Tm Tm O O Rb Te Zr Te Te Zr Te Te Zr Te Te Zr Te Te Zr Te Te Zr Te", "substrate_atoms": 48, "positions_from_the_learned_potential_A": [[-1.83, -3.02, 6.64], [-3.36, -3.9, 8.59], [-1.77, -1.02, 8.49], [0.0, -1.96, 9.6], [-3.42, -1.97, 9.75], [-1.68, -2.93, 10.89], [1.66, -2.97, 10.84], [-1.7, -0.98, 12.94], [-3.4, -3.93, 12.94], [-3.4, -1.96, 15.05], [-0.0, -1.96, 15.05], [-5.1, -2.95, 16.17], [-1.7, -2.95, 16.17], [-1.7, -0.98, 17.3], [-3.4, -3.93, 17.3], [0.0, -1.96, 19.4], [-3.4, -1.96, 19.4], [-1.72, -2.96, 21.38], [-3.37, -5.88, 21.43], [-3.41, -3.94, 22.72], [-1.7, -0.98, 22.57], [-0.05, -1.99, 23.69], [-3.35, -1.93, 23.78], [-1.58, -2.85, 25.75], [-3.53, -0.07, 6.64], [-5.06, -0.96, 8.59], [-0.06, -3.96, 8.49], [1.71, -4.91, 9.6], [-1.71, -4.92, 9.75], [0.02, -5.88, 10.89], [-0.04, -0.02, 10.84], [0.0, -3.93, 12.94], [-5.1, -0.98, 12.94], [-1.7, -4.91, 15.05], [1.7, -4.91, 15.05], [-6.81, -0.0, 16.17], [-3.4, -0.0, 16.17], [0.0, -3.93, 17.3], [-5.1, -0.98, 17.3], [1.7, -4.91, 19.4], [-1.7, -4.91, 19.4], [-3.43, -0.01, 21.38], [-5.08, -2.93, 21.44], [-5.12, -0.99, 22.72], [0.01, -3.93, 22.57], [1.66, -4.94, 23.69], [-1.64, -4.88, 23.78], [0.14, -5.85, 25.75], [-2.98, -0.41, 39.44], [-5.26, -0.42, 37.65], [-0.72, -4.33, 35.86], [-2.99, -0.4, 32.59], [-5.27, -0.44, 30.81], [-0.72, -4.34, 29.02], [0.42, -2.37, 39.44], [-1.85, -2.38, 37.65], [-0.72, -0.4, 35.86], [0.41, -2.38, 32.59], [-1.86, -2.36, 30.81], [-0.72, -0.41, 28.97], [-2.98, -4.34, 39.44], [1.55, -4.35, 37.65], [-4.12, -2.37, 35.86], [-2.98, -4.34, 32.59], [1.57, -4.35, 30.8], [-4.12, -2.38, 28.97]], "relaxed_positions_A": [[-1.83, -3.02, 6.64], [-3.36, -3.9, 8.59], [-1.77, -1.02, 8.49], [0.0, -1.96, 9.6], [-3.42, -1.97, 9.75], [-1.68, -2.93, 10.89], [1.66, -2.97, 10.84], [-1.7, -0.98, 12.94], [-3.4, -3.93, 12.94], [-3.4, -1.96, 15.05], [0.0, -1.96, 15.05], [-5.1, -2.95, 16.17], [-1.7, -2.95, 16.17], [-1.7, -0.98, 17.3], [-3.4, -3.93, 17.3], [0.0, -1.96, 19.4], [-3.4, -1.96, 19.4], [-1.72, -2.96, 21.46], [-3.37, -5.88, 21.51], [-3.41, -3.94, 22.71], [-1.69, -0.98, 22.57], [-0.04, -1.99, 23.65], [-3.34, -1.93, 23.74], [-1.59, -2.87, 25.68], [-3.53, -0.07, 6.64], [-5.06, -0.96, 8.59], [-0.06, -3.96, 8.49], [1.71, -4.91, 9.6], [-1.71, -4.92, 9.75], [0.02, -5.88, 10.89], [-0.04, -0.02, 10.84], [0.0, -3.93, 12.94], [-5.1, -0.98, 12.94], [-1.7, -4.91, 15.05], [1.7, -4.91, 15.05], [-6.81, 0.0, 16.17], [-3.4, 0.0, 16.17], [0.0, -3.93, 17.3], [-5.1, -0.98, 17.3], [1.7, -4.91, 19.4], [-1.7, -4.91, 19.4], [-3.42, -0.01, 21.46], [-5.07, -2.93, 21.51], [-5.11, -0.99, 22.71], [0.01, -3.93, 22.58], [1.66, -4.94, 23.65], [-1.64, -4.88, 23.75], [0.12, -5.85, 25.69], [-2.99, -0.4, 39.31], [-5.26, -0.41, 37.51], [-0.72, -4.33, 35.72], [-3.0, -0.42, 32.53], [-5.27, -0.44, 30.75], [-0.73, -4.35, 28.97], [0.41, -2.37, 39.31], [-1.86, -2.38, 37.51], [-0.72, -0.4, 35.72], [0.4, -2.39, 32.53], [-1.87, -2.38, 30.75], [-0.72, -0.42, 28.92], [-2.99, -4.33, 39.31], [1.55, -4.34, 37.51], [-4.12, -2.37, 35.72], [-2.99, -4.35, 32.53], [1.56, -4.35, 30.75], [-4.13, -2.39, 28.92]], "largest_force_eV_per_A": 0.029}, "notes_on_the_results": {"warnings": ["Alone, the slab of RbTmO₂ has states deep in its gap, as a face that isn't fully reconstructed does. Its bare levels, the dipole and the work may therefore be far from a real surface's, and so may the line-up where the crystals hardly bond.", "ZrTe₂ has few states at its Fermi level, which its faces, strain or doping can therefore move, and it's calculated without spin–orbit coupling."]}, "run_times": ["structure search with the learned potential PET-MAD and D3 (66 atoms): 123 s on 16 vCPUs (Intel Xeon).", "r²SCAN+rVV10 potentials and edges of a bulk crystal in our DFT code (4 atoms): 5 s on 16 vCPUs (AMD EPYC).", "HSE06 band edges of a bulk crystal in our DFT code (4 atoms): 40 s on 16 vCPUs (AMD EPYC).", "r²SCAN+rVV10 relaxation of a slab in our DFT code, 2 runs (18 to 66 atoms): 25 to 363 s each on 16 vCPUs (AMD EPYC, Intel Xeon).", "r²SCAN+rVV10 single point of a slab in our DFT code (66 atoms): 311 s on 60 vCPUs (AMD EPYC).", "r²SCAN+rVV10 relaxation of a slab in our DFT code (48 atoms): 183 s on 16 vCPUs (AMD EPYC).", "r²SCAN+rVV10 single point of a slab in our DFT code (48 atoms): 359 s on 16 vCPUs (AMD EPYC).", "r²SCAN+rVV10 single point of a slab in our DFT code (18 atoms): 39 s on 16 vCPUs (AMD EPYC)."]}